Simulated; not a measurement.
{"formula": "Cs4PaO5", "space_group": "P-1", "property": "magnetic ground state among collinear orders", "method": {"name": "r²SCAN", "program": "dft", "known_error": "On insulators without a U in our tests, it told rightly whether a magnet has a net moment or is an antiferromagnet in 124 of 135, missed measured ordered moments by 0.4 μB on average, and gave an order to 9 of 22 that really have none. Its competing phases and elements may have used any of our builds. Put on one zero, their energies agreed within 0.13 meV per atom in nine of ten, but about one magnetic run in fifty ended in another state."}, "notes": ["The moments are spins alone, and a site's is that within a sphere whose radius is about 0.4 of its atom's shortest bond.", "A label such as O1 counts that element's sites, in the structure's order.", "The values with spin–orbit coupling rest on a further run, with no atom moved and the spins started along c. All the others leave it out.", "Few compounds of Pa have been made, so a missing competing phase is likelier than usual.", "The ground state's band edges weren't searched for again with spin–orbit coupling, so its gap with that may be too wide. The ground state's two gaps alone don't show whether spin–orbit coupling has inverted the bands.", "By the formula's charges, its anions' p bands have holes, which r²SCAN tends to spread too far. A real crystal would probably trap those, on single anions or between two, and so have a wider gap."], "caution": "Some of these results are doubtful; see the notes after them.", "structure": {"cell": {"a": 7.155, "b": 7.189, "c": 10.56, "alpha": 109.73, "beta": 100.52, "gamma": 102.86}, "sites": [["Cs", "1a", 0, 0, 0], ["Cs", "1f", 0.5, 0, 0.5], ["Cs", "2i", 0.0003, 0.2008, 0.4034], ["Cs", "2i", 0.4832, 0.1994, 0.9025], ["Cs", "2i", 0.5004, 0.6042, 0.7055], ["Pa", "2i", 0.005, 0.592, 0.1879], ["O", "2i", 0.1705, 0.4441, 0.0352], ["O", "2i", 0.1865, 0.6921, 0.8448], ["O", "2i", 0.1897, 0.2725, 0.7053], ["O", "2i", 0.1945, 0.882, 0.2274], ["O", "2i", 0.1995, 0.5923, 0.3705]], "relaxed_in": "r²SCAN", "starting_structure": "a guess, made by putting other elements into another crystal's structure, and relaxing or resizing it with learned potentials"}, "values": {"magnetic_order": "antiferromagnetic", "kind_of_order_is_decided_in_this_method": false, "net_moment_μB_per_formula_unit": 0.0, "site_moments_μB": {"Pa": [0.06, -0.06], "O1": [0.05, -0.05], "O2": [0.23, -0.23], "O3": [0.13, -0.13], "O4": [0.23, -0.23], "O5": [0.16, -0.16]}, "with_spin_orbit": {"sizes_of_spin_moments_μB": {"O": {"from": 0.06, "to": 0.2}}}, "without_it_on_the_same_k_points": {"sizes_of_spin_moments_μB": {"O": {"from": 0.05, "to": 0.23}}}, "list_of_orders": [{"order": "the ground state's order (spins opposed in none of the O2–O4 pairs at 3.79 Å, all of the O5–O5 pairs at 4.58 Å, all of the O2–O4 pairs at 4.68 Å and none of the O4–O5 pairs at 5.12 Å)", "energy_meV_per_magnetic_atom": -0.3}, {"order": "spins opposed in none of the O2–O4 pairs at 3.79 Å, none of the O5–O5 pairs at 4.58 Å, all of the O2–O4 pairs at 4.68 Å and all of the O4–O5 pairs at 5.12 Å (0.2 μB on only 2/3 of the O)", "energy_meV_per_magnetic_atom": -0.1}, {"order": "parallel spins", "energy_meV_per_magnetic_atom": 0}]}, "ground_state": {"method": "r²SCAN", "program": "dft", "energy_above_hull_meV_per_atom": 4}, "notes_on_the_results": {"notes": ["By their coarse meshes of k-points, the list's energies can be several meV off.", "Learned potentials relaxed some other structures of this formula and put them higher, and DFT didn't calculate them, so one may still be lower.", "The magnetic order is undecided, since the lowest states are too close to rank with confidence. One of them has a net moment of 1.0 μB per formula unit, and the values are for another. Spins are parallel out to 4.54 Å, and opposed in all of the O5–O5 pairs at 4.58 Å and in none of the O3–O3 pairs at 4.58 Å.", "This is the lowest state found from 39 collinear starts. The list's distances and energies, per magnetic atom, are from rougher runs with fewer k-points, on the structure relaxed from parallel spins. With the full k-points, and relaxed only where that promised a gain, this state lies 0.3 meV per magnetic atom below parallel spins. Relaxing this order promised next to no gain, so its structure is the one to which the parallel start relaxed. The list leaves out further states, from 0.0 up. The atoms that count as magnetic here are 4/5 of the O."]}}